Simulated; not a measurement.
{"material": "P6₃/mmc Ti₂AlN(0001) on I4/mmm SrO₂(001)", "family": "metals on semiconductors and insulators", "design": {"substrate": "SrO2", "film": "Ti2AlN", "fit": 1}, "method": "One abrupt interface between two stoichiometric slabs in vacuum, at 0 K, with the film strained to the substrate. Indices are on the axes of each space group's standard setting. Each crystal was relaxed beforehand in r²SCAN+rVV10 in VASP. The learned potential PET-MAD ranked its faces and endings, and with D3 chose the arrangement, and but for magnetic metals and some other magnets set the film's thinning and inner displacements and each slab's far face, which DFT holds as they are. r²SCAN+rVV10 in our DFT code (PAW, 480 eV, dipole correction) relaxed up to 6 Å on each side of the interface, and the same atoms of each slab alone, for up to three pairs of endings. The values are those of the pair with the highest work of separation less the cost of its two cuts, which is the potential's less what the bare slabs gain in DFT. Band edges are those of the unstrained bulk crystals in HSE06, plus any spin–orbit shift from r²SCAN in VASP, lined up by the atoms' potentials in each slab's middle, and followed to the interface along any field there.", "check_against_measurements": {"summary": "The barriers were compared with published measurements on 249 pairs, whatever face was measured and with a pair's two barriers related by its measured gap, and were 0.45 eV off for electrons and 0.53 for holes (root mean square), with the largest misses on wide gaps. Their differences between two substrates under one metal beat predicting none, though for electrons only narrowly without the gaps of over 5 eV, but those between two metals on one substrate didn't: they were 0.44 eV off against 0.38, though 70% of those measured at 0.2 eV or more had the right sign. The works were compared with those of 62 pairs, mostly from liquid drops on ceramics or glass and then raised by 28% (the median by which the solid metals' calculated surface energies exceed their liquids' measured surface tensions), and were 0.76 J/m² too high on average, most of all on nitrides, SiC and diamond, and their differences were worse than predicting none (1.04 against 0.54 J/m²). The dipole is unchecked. Where two metals' barriers were calculated to differ by 0.65 eV or more, the measured difference was typically a third of that, so a ranking of metals is the calculation's, and may not hold in real contacts. The 25 electron barriers that were calculated at 0.6 eV or less, with 1.5 eV or more for holes, were 0.5 eV too low on average. About a fifth of the library was added after this comparison: most of its magnets, ordered alloys and semimetals, every crystal of over 24 atoms, and those with Pr, Nd or a noble gas. Eleven electron barriers with those metals, seven of them Cr's, were then 0.77 eV off, or 0.43 without Cr on BN, which was 2.2 eV too low. Three more were stopped unfinished.", "properties": {"electron barrier": {"bar": "missed, with an error in a change of substrate of 0.63 eV, against a bar of 0.40 and 1.31 for predicting no change", "least_change_taken_as_resolved": "0.65 eV"}, "hole barrier": {"bar": "missed, with an error in a change of substrate of 0.80 eV, against a bar of 0.40 and 1.71 for predicting no change", "least_change_taken_as_resolved": "0.8 eV"}}, "failed": {"a barrier's change between two metals on one substrate": "an error of 0.44 eV, against a bar of 0.40 and 0.38 for predicting no change", "work of separation": "an error in a change of 1.04 J/m², against a bar of 0.45 and 0.54 for predicting no change"}}, "known_limit": "Against measurements of liquid metals on crystals with a gap, this method's works of separation did worse than predicting no change. They are those of ideal, clean faces, and can be many times the measured ones, above all on diamond, SiC and nitrides. Our DFT code often warns that a k-mesh, which is shifted off Γ, lacks the crystal's symmetry. For 107 bulk crystals with that warning, the HSE06 gaps were within 0.1 eV of VASP's. Its effect on the slabs is untested.", "warnings": ["Nothing tests how far the two crystals would react in time, or whether this interface could be grown. Other faces, endings or oxygen contents can give very different values."], "caution": "Some of these results are doubtful; see the notes after them.", "substrate": {"formula": "SrO2", "space_group": "I4/mmm", "lattice_lengths_A": [3.532, 3.532, 6.64], "face": "(001)", "cells_in_the_ending": 1, "outer_planes_before_relaxing": "O, Sr at 0.7 Å, O at 1.5 Å", "on_the_relaxed_bare_face": "each element's outermost atom lies at a depth of 0.0 Å for O and 0.8 Å for Sr", "hse06_gap_eV": 4.7, "r2scan_rvv10_gap_without_spin_orbit_coupling_eV": 3.46, "spin_orbit_coupling_included": true, "bare_ionisation_energy_eV": 5.97, "bare_electron_affinity_eV": 1.27}, "film": {"formula": "Ti2AlN", "space_group": "P6_3/mmc", "lattice_lengths_A": [2.975, 2.975, 13.605], "face": "(0001)", "cells_in_the_ending": 1, "outer_planes_before_relaxing": "Ti, N at 1.2 Å, Ti at 2.3 Å", "on_the_relaxed_bare_face": "each element's outermost atom lies at a depth of 0.0 Å for Ti, 1.2 Å for N and 4.6 Å for Al", "note": "The lattice lengths are the unstrained crystal's, and the bare levels the strained film's.", "bare_work_function_eV": 4.87}, "fit": "5 cells of Ti₂AlN(0001) on 3 of SrO₂(001), with [1-100] along [110], in 37.4 Å² and 94 atoms; the film is strained by +0.7% and −3.1% in the plane and +0.8% along its normal", "values": {"electron_barrier_eV": 1.98, "hole_barrier_eV": 2.72, "work_of_separation_J_per_m2": 7.88, "shortest_distance_across_A": 1.86, "interface_dipole_eV": 1.62}, "standard_errors": {}, "definitions": {"electron_barrier_eV": "The substrate's conduction edge less the Fermi level.", "hole_barrier_eV": "The Fermi level less the substrate's valence edge.", "work_of_separation_J_per_m2": "The energy to part the interface into two relaxed slabs, with the film still strained.", "shortest_distance_across_A": "The shortest distance between an atom of the substrate and one of the film.", "interface_dipole_eV": "How far joining raises the film's levels against the substrate's, from where a common vacuum level puts them."}, "search": ["the learned potential PET-MAD, with D3's dispersion, relaxed 32 placings of 2 pairs of endings, and has a work of separation of 8.43 J/m² for this one", "SrO₂ ends, before relaxing and in one cell of its face, in O, Sr at 0.7 Å, O at 1.5 Å", "Ti₂AlN ends, before relaxing and in one cell of its face, in Ti, N at 1.2 Å, Ti at 2.3 Å"], "other_endings": [], "bonding": "shortest distance across 1.86 Å (Ti–O, the film's atom first); contacts within 1.17 times their covalent radii and 0.7 Å of both atoms' shortest: Ti–O 26.7 per nm² at 1.86–2.07 Å", "structure": {"cell_A": [[3.532, 3.532, 0.0], [-7.063, 3.532, 0.0], [0.0, 0.0, 46.08]], "symbols": "O Sr O O Sr O O Sr O O Sr O O Sr O O Sr O O Sr O O Sr O O Sr O O Sr O O Sr O O Sr O O Sr O O Sr O O Sr O O Sr O O Sr O O Sr O Al Ti N Ti Al Ti N Ti Al Ti N Ti Al Ti N Ti Al Ti N Ti Al Ti N Ti Al Ti N Ti Al Ti N Ti Al Ti N Ti Al Ti N Ti", "substrate_atoms": 54, "positions_from_the_learned_potential_A": [[-3.54, 3.52, 7.04], [-1.77, 5.29, 7.84], [-3.53, 3.53, 8.55], [-1.78, 5.3, 10.39], [-3.54, 3.53, 11.15], [-1.77, 5.3, 11.89], [-3.53, 3.53, 13.71], [-1.77, 5.3, 14.46], [-3.53, 3.53, 15.21], [-1.77, 5.3, 17.03], [-3.53, 3.53, 17.78], [-1.77, 5.3, 18.53], [-3.53, 3.53, 20.35], [-1.77, 5.31, 21.2], [-3.42, 3.43, 21.84], [-1.73, 5.27, 23.85], [-3.61, 3.64, 24.26], [-4.42, 3.39, 26.58], [-3.54, 7.06, 7.04], [-5.3, 5.29, 7.84], [-3.53, 7.06, 8.55], [1.76, 1.77, 10.39], [3.53, 3.53, 11.15], [1.77, 1.77, 11.89], [0.0, 0.0, 13.71], [1.77, 1.77, 14.46], [0.0, 0.0, 15.21], [1.77, 1.77, 17.03], [0.0, 0.0, 17.78], [1.77, 1.77, 18.53], [0.0, 0.0, 20.35], [-5.28, 5.29, 21.2], [-0.09, 0.1, 21.84], [1.74, 1.8, 23.84], [-3.42, 6.99, 24.26], [-3.71, 6.21, 26.58], [-0.0, 3.52, 7.04], [-1.77, 1.76, 7.84], [-0.0, 3.53, 8.55], [-1.78, 1.77, 10.39], [-0.0, 3.53, 11.15], [-1.77, 1.77, 11.89], [0.0, 3.53, 13.71], [-1.77, 1.77, 14.46], [0.0, 3.53, 15.21], [-1.77, 1.77, 17.03], [0.0, 3.53, 17.78], [-1.77, 1.77, 18.53], [0.0, 3.53, 20.35], [-1.76, 1.77, 20.84], [0.01, 3.53, 21.83], [-1.49, 2.06, 25.66], [-0.02, 3.52, 24.23], [0.27, 3.84, 26.53], [-1.58, 4.11, 39.04], [-3.22, 4.59, 36.8], [-2.75, 2.94, 35.62], [-1.57, 4.12, 34.44], [-3.2, 4.6, 32.22], [-1.57, 4.11, 29.99], [-2.74, 2.92, 28.79], [-3.29, 4.6, 27.71], [-3.7, 6.23, 39.04], [1.72, 3.17, 36.8], [-4.87, 5.06, 35.62], [-3.68, 6.24, 34.44], [1.74, 3.19, 32.22], [-3.69, 6.24, 30.03], [-4.86, 5.06, 28.86], [1.72, 3.16, 27.66], [-4.41, 3.4, 39.04], [-6.05, 3.88, 36.8], [-2.04, 5.77, 35.62], [-4.39, 3.42, 34.44], [-6.03, 3.9, 32.22], [-4.39, 3.41, 30.03], [-2.04, 5.77, 28.86], [-6.04, 3.81, 27.71], [-2.29, 1.28, 39.04], [-0.4, 5.29, 36.8], [0.08, 3.65, 35.62], [-2.27, 1.3, 34.44], [-0.38, 5.31, 32.22], [-2.25, 1.32, 29.97], [0.07, 3.64, 28.95], [-0.41, 5.29, 27.66], [0.54, 1.99, 39.04], [-1.1, 2.47, 36.8], [-0.63, 0.82, 35.62], [0.55, 2.0, 34.44], [-1.09, 2.48, 32.22], [0.54, 1.99, 29.99], [-0.65, 0.83, 28.79], [-1.01, 2.55, 27.37]], "relaxed_positions_A": [[-3.54, 3.52, 7.04], [-1.77, 5.29, 7.84], [-3.53, 3.53, 8.55], [-1.78, 5.3, 10.39], [-3.54, 3.53, 11.15], [-1.77, 5.3, 11.89], [-3.53, 3.53, 13.71], [-1.77, 5.3, 14.46], [-3.53, 3.53, 15.21], [-1.77, 5.3, 17.03], [-3.53, 3.53, 17.78], [-1.77, 5.3, 18.53], [-3.53, 3.53, 20.35], [-1.77, 5.31, 21.26], [-3.42, 3.43, 21.83], [-1.74, 5.27, 23.77], [-3.63, 3.63, 24.3], [-4.67, 3.15, 26.56], [-3.54, 7.06, 7.04], [-5.3, 5.29, 7.84], [-3.53, 7.06, 8.55], [1.76, 1.77, 10.39], [3.53, 3.53, 11.15], [1.77, 1.77, 11.89], [0.0, 0.0, 13.71], [1.77, 1.77, 14.46], [0.0, 0.0, 15.21], [1.77, 1.77, 17.03], [0.0, 0.0, 17.78], [1.77, 1.77, 18.53], [0.0, 0.0, 20.35], [-5.28, 5.29, 21.26], [-0.1, 0.11, 21.83], [1.74, 1.79, 23.76], [-3.43, 6.97, 24.31], [-3.97, 5.97, 26.56], [-0.0, 3.52, 7.04], [-1.77, 1.76, 7.84], [-0.0, 3.53, 8.55], [-1.78, 1.77, 10.39], [-0.0, 3.53, 11.15], [-1.77, 1.77, 11.89], [0.0, 3.53, 13.71], [-1.77, 1.77, 14.46], [0.0, 3.53, 15.21], [-1.77, 1.77, 17.03], [0.0, 3.53, 17.78], [-1.77, 1.77, 18.53], [0.0, 3.53, 20.35], [-1.76, 1.77, 20.85], [0.0, 3.54, 21.82], [-1.59, 1.95, 25.44], [0.01, 3.54, 24.21], [0.12, 3.7, 26.54], [-1.85, 3.85, 39.08], [-3.49, 4.33, 36.83], [-3.01, 2.69, 35.65], [-1.83, 3.87, 34.48], [-3.47, 4.35, 32.26], [-1.85, 3.83, 30.01], [-3.0, 2.65, 28.76], [-3.54, 4.31, 27.72], [-3.96, 5.97, 39.08], [1.46, 2.92, 36.83], [-5.13, 4.81, 35.65], [-3.95, 5.99, 34.48], [1.48, 2.94, 32.26], [-3.97, 5.98, 30.05], [-5.14, 4.8, 28.88], [1.48, 2.87, 27.67], [-4.67, 3.15, 39.08], [-6.31, 3.63, 36.83], [-2.3, 5.51, 35.65], [-4.66, 3.16, 34.48], [-6.29, 3.64, 32.26], [-4.67, 3.15, 30.05], [-2.32, 5.51, 28.88], [-6.33, 3.57, 27.73], [-2.55, 1.03, 39.08], [-0.66, 5.04, 36.83], [-0.19, 3.4, 35.65], [-2.54, 1.04, 34.48], [-0.64, 5.05, 32.26], [-2.52, 1.05, 29.96], [-0.2, 3.37, 28.94], [-0.72, 5.06, 27.68], [0.27, 1.73, 39.08], [-1.37, 2.21, 36.83], [-0.89, 0.57, 35.65], [0.29, 1.75, 34.48], [-1.35, 2.23, 32.26], [0.25, 1.74, 30.01], [-0.94, 0.58, 28.76], [-1.23, 2.34, 27.22]], "largest_force_eV_per_A": 0.038}, "notes_on_the_results": {"warnings": ["The joined cell has rearranged, moving an atom of O in SrO₂ by 3.0 Å, and another search could end elsewhere.", "The crystals have begun to react or mix, and the values include that. These atoms have lost at least half of their shortest bonds to their own crystal, and are bonded to the other: 4 O of SrO₂ (from O to Ti)."]}, "run_times": ["structure search with the learned potential PET-MAD and D3 (94 atoms): 184 s on 16 vCPUs (Intel Xeon).", "r²SCAN+rVV10 potentials and edges of a bulk crystal in our DFT code (3 atoms): 7 s on 16 vCPUs (Intel Xeon).", "HSE06 band edges of a bulk crystal in our DFT code (3 atoms): 8 s on 16 vCPUs (Intel Xeon).", "r²SCAN+rVV10 relaxation of a slab in our DFT code, 3 runs (40 to 94 atoms): 57 to 469 s each on 16 vCPUs (Intel Xeon).", "r²SCAN+rVV10 single point of a slab in our DFT code, 3 runs (40 to 94 atoms): 57 to 144 s each on 16 vCPUs (Intel Xeon)."]}